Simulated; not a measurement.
{"formula": "La3Mn2C6", "space_group": "P6_3/m", "property": "altermagnetism and spin splitting", "method": {"name": "r²SCAN", "program": "dft", "known_error": "Its classing of a given order agreed with a second analysis for all 137 antiferromagnets in our tests, so it is as sure as the calculated order and structure."}, "notes": ["These values belong to the calculated collinear order, which may well not be the real one, and another order would have others.", "In the calculated order, spins are opposed in all of the Mn1–Mn1 pairs at 2.69 Å. An element's sites are numbered as they come in the structure. The real crystal's pattern can be another.", "The remaining notes are on the crystal's structure and ground state.", "r²SCAN can give a metal moments that are too large, or that the real one lacks, and can choose the wrong order."], "caution": "The crystal's structure or ground state is in some doubt; see the notes after the results.", "values": {"is_altermagnet": false, "largest_spin_moment_within_a_sphere_μB": 3.83, "best_other_order_less_best_altermagnet_meV_per_magnetic_atom": -14}, "structure": {"cell": {"a": 8.446, "c": 5.372}, "sites": [["La", "6h", 0.3912, 0.0735, 0.25], ["Mn", "2b", 0, 0, 0], ["Mn", "2c", "1/3", "2/3", 0.25], ["C", "6h", 0.0377, 0.7886, 0.25], ["C", "6h", 0.1523, 0.7208, 0.25]], "relaxed_in": "r²SCAN", "starting_structure": "a guess, made by putting other elements into another crystal's structure, and relaxing or resizing it with learned potentials"}, "ground_state": {"method": "r²SCAN", "program": "dft", "energy_above_hull_meV_per_atom": 27, "magnetic_order": "antiferromagnetic"}, "notes_on_the_results": {"notes": ["It isn't an altermagnet, since a translation takes one spin's atoms to the other's, which makes the two spins' bands the same at every k-point. Of the orders that were searched, the best altermagnet lies 14 meV per magnetic atom higher. That compares the best order of each sort on the structure and k-points of the search's rougher runs, and so leaves out what each gains by relaxing. The two oppose about the same shares of the near pairs of spins, so a list of orders by those shares may show them as one.", "The remaining notes are on the crystal's structure and ground state.", "In its magnetic order, a distortion strains the crystal by up to 0.5% and shifts atoms by up to 0.06 Å, which is averaged out in the structure that is given."]}}